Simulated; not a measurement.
{"reaction": "Ru(MeCp)2 + CH3OH → Ru(CH3O)(MeCp) + MeCpH", "what": "Protolysis in the gas: the CH3O of CH3OH takes the place of MeCp on Ru, and that leaves with its H.", "abbreviations": {"MeCpH": "1-methylcyclopentadiene, C6H8", "MeCp": "methylcyclopentadienyl, C6H7"}, "about": "One reaction of two uncharged molecules in the gas. The first is a precursor for atomic layer or chemical vapour deposition, a fragment of one or the product of its earlier exchanges, and the other a co-reactant, etchant, by-product or radical that it may meet. Such reactions run where doses overlap, and are only analogues of those on a surface. The reaction was listed by rule, so the same pair may react faster in another way, and its molecules may never have been made. Each is taken as a monomer, though some, such as BH3 and many of Al's, dimerise. Formulas show which atoms are joined, and no multiple bonds.", "method": {"program": "PySCF 2.15.1, in Gaussian basis sets with density fitting. Elements beyond Kr have scalar-relativistic core potentials, and lighter ones no relativity.", "search": "The learned potential OrbMol-v2 searched each molecule's shapes, conformers and spins. It sought the path from random guesses with the bonds half made, and by drawing the free molecules together, and followed each saddle down on both sides. Isomers of one complex are taken to interconvert freely.", "structures": "The lowest few forms of each molecule and the lowest path's saddles were relaxed in ωB97X-D3(BJ), in def2-TZVP with def2-SVP on C and H. So were that path's intermediates, and the reactants' complex and the deepest one where the potential binds them by over 34 kJ/mol, in one whole spin. That functional also gave the harmonic vibrations (by finite differences), the dipoles, the Mayer bond orders and the Hirshfeld charges, whose free atoms are spherical, spin-restricted Hartree–Fock ones.", "energies": "Single points on those structures in def2-TZVPD, with no counterpoise correction. ωB97M-V is the main method, and each molecule has the spin that is lowest in it. Open shells are unrestricted, and so is a singlet saddle, pair's complex or molecule with a partly filled d shell, where ωB97X-D3(BJ) finds that lower. Those states were tested for stability only in that functional, from which the others start. The d⁰ molecules of Cr, Ru and Os were tested too, unless a doubt says otherwise, but are taken as open shells only where all four functionals prefer that by 8 kJ/mol or more, since exact exchange favours it. Other singlet molecules are restricted and untested. r²SCAN has no exact exchange, and usually puts barriers too low. Spin–orbit coupling is left out, but for the levels of free O, OH and halogen atoms, which are from separate first-order PBE0 runs in our DFT code.", "thermal_terms": "Ideal gases at 1 bar, of rigid rotors with unscaled harmonic vibrations, each in one conformer. The entropy of modes under about 100 cm⁻¹ is damped by Grimme's formula. All the methods share these terms.", "rates": "Transition-state theory from the free reactants over each saddle, with Eckart's tunnelling. That is in series with their meeting, as hard spheres 5 Å across, and with the products' parting, by detailed balance with such a meeting (or for a single product, with its falling apart at kT/h). They're forward rates, in the limit of high pressure, with any complex in a steady state. An error of 10 kJ/mol changes one eightfold at 300 °C. The shared entropies' error can be tenfold too, and isn't in the spread."}, "known_errors": ["Against measurements on small molecules, ωB97M-V missed three of our five marks. Its reaction enthalpies are off by 7 kJ/mol on average (8%) in 27 cases with no transition metal, which passed, and by 20 (24%) in 14 with one, which missed. Its 16 rates of abstraction are off threefold on average, which passed. Its 12 other rates are off twentyfold, and their changes between like cases by 106%, which missed. The worst are its only two of transition metals: Ti(NMe2)4 with NH3 is ten million times too slow, for no known reason, and Fe(CO)4 with H2, which changes spin, 20,000 times too fast. Its 20 activation energies are off by 7 kJ/mol (42%), which missed. In that order CCSD(T), which lacks that Ti case, is off by 6%, 16%, elevenfold, eightfold and 21%. Four more cases have no calculated rate. Nearly all the rates are of silanes and germanes, and none is of Mo, W, Ru, Rh or Ir, nor of an exchange between centres, a silylation, an addition to an oxo or a transfer of O.", "In 47 random cases with a rate, most of them small, a separate search from other random starts gave one over ten times higher in 1 (2%), by 300,000 times, and over ten times lower in 2.", "DFT refines only the potential's lowest saddle for a stage, unless that fails. "], "molecules": {"Ru(MeCp)2": {"spin": "singlet", "reacting_bonds": ["Ru–C 2.16 Å, order 0.49; summed over that group's 5 donor atoms, 2.42"], "charges_e": ["Ru +0.30"], "dipole_D": 0.61, "symmetry_number": 2}, "CH3OH": {"spin": "singlet", "reacting_bonds": ["H–O 0.96 Å, order 0.98"], "dipole_D": 1.78, "symmetry_number": 1}, "Ru(CH3O)(MeCp)": {"spin": "singlet", "reacting_bonds": ["Ru–O 1.86 Å, order 0.79"], "charges_e": ["Ru +0.34"], "dipole_D": 1.6, "symmetry_number": 1}, "MeCpH": {"spin": "singlet", "reacting_bonds": ["H–C 1.11 Å, order 0.92"], "dipole_D": 0.74, "symmetry_number": 1}}, "reaction_enthalpy_at_298_K_kJ_mol": {"ωB97M-V": 256.7, "PW6B95-D3(BJ)": 255.9, "PBE0-D3(BJ)": 254.5, "r²SCAN-D4": 234.8, "range": "21.9 kJ/mol, 9% of their mean size", "signs": "agree"}, "of_which_zero_point_kJ_mol": -4.7, "reaction_entropy_at_298_K_J_mol_K": 47.4, "ωB97M-V_reaction_free_energy_at_1_bar_kJ_mol": {"100 °C": 239.5, "200 °C": 235.5, "300 °C": 231.7, "400 °C": 228.1}, "paths": [{"whole_spin": "singlet", "tries": 184, "path": "The lowest found. A lower one may exist.", "stages": [{"saddle_between": "the reactants' complex and the products' complex, by descents on the potential, whose saddle is like this one", "imaginary_mode_cm-1": "1106i", "enthalpy_over_the_free_reactants_at_298_K_kJ_mol": {"ωB97M-V": 199.9, "PW6B95-D3(BJ)": 200.9, "PBE0-D3(BJ)": 187.0, "r²SCAN-D4": 158.6, "range": "42.3 kJ/mol, 23% of their mean size", "signs": "agree"}, "of_which_zero_point_kJ_mol": -10.6, "entropy_at_298_K_J_mol_K": -153.1, "parting": ["Ru–C 2.17 Å, order 0.47; summed over that group's 5 donor atoms, 1.38", "H–O 1.32 Å, order 0.32"], "forming": ["Ru–O 2.09 Å, order 0.43", "H–C 1.28 Å, order 0.61"], "charge_on_the_first_reactants_atoms_e": 0.16, "structure_Å": "Ru 0.00 0.00 0.00; C -2.91 0.84 -1.24; H -3.21 -0.22 -1.32; H -3.29 1.24 -0.30; H -3.38 1.39 -2.07; C -1.42 0.96 -1.31; C -0.62 1.95 -0.66; H -1.01 2.71 0.03; C 0.76 1.72 -0.97; H 1.61 2.31 -0.63; C 0.81 0.59 -1.85; H 1.72 0.16 -2.28; C -0.52 0.12 -2.07; H -0.82 -0.72 -2.69; C -1.93 -2.33 2.60; H -1.74 -3.05 3.41; H -2.81 -2.66 2.04; H -2.16 -1.36 3.07; C -0.73 -2.20 1.72; C -0.71 -2.28 0.33; H -1.57 -2.54 -0.29; C 0.65 -2.07 -0.14; H 1.01 -2.29 -1.14; C 1.41 -1.70 0.98; H 2.50 -1.56 0.97; C 0.60 -1.83 2.21; H 1.00 -2.25 3.13; C 0.85 1.53 2.45; H 0.74 2.49 1.90; H 0.70 1.75 3.52; H 1.90 1.18 2.31; O -0.08 0.58 2.01; H 0.28 -0.61 2.45"}], "lowest_complexes_found": [{"what": "the products' complex", "enthalpy_over_the_free_reactants_at_298_K_kJ_mol": {"ωB97M-V": 140.5, "PW6B95-D3(BJ)": 139.1, "PBE0-D3(BJ)": 133.6, "r²SCAN-D4": 103.6, "range": "36.9 kJ/mol, 29% of their mean size", "signs": "agree"}, "entropy_at_298_K_J_mol_K": -169.5, "parting": ["Ru–C 2.11 Å, order 0.58; summed over that group's 5 donor atoms, 2.47", "H–O 2.24 Å, order 0.00"], "forming": ["Ru–O 2.05 Å, order 0.62", "H–C 1.10 Å, order 0.93"], "charge_on_the_first_reactants_atoms_e": 0.27}]}], "rates": {"°C": [100, 200, 300, 400], "log10_rate_constant_cm3_per_molecule_and_s": {"ωB97M-V": [-43.2, -36.5, -32.5, -29.7], "PW6B95-D3(BJ)": [-43.1, -36.6, -32.6, -29.8], "PBE0-D3(BJ)": [-42.8, -35.5, -31.4, -28.7], "r²SCAN-D4": [-40.0, -33.1, -29.0, -26.5], "range": [3.2, 3.5, 3.6, 3.3]}, "ωB97M-V_log10_chance_per_collision": [-33.8, -27.2, -23.2, -20.4], "ωB97M-V_limited_at_300_°C_by": "a saddle", "ωB97M-V_tunnelling_factor_at_the_highest_saddle": [1.0, 1.0, 1.0, 1.0]}, "run_times": ["search over shapes, conformers and spins, with the learned potential OrbMol-v2 (27 atoms): 186 s on 16 vCPUs (AMD EPYC).", "ωB97X-D3(BJ) relaxations and vibrations, and single points in four functionals, in PySCF, 2 runs (19 to 27 atoms): 3,244 to 5,240 s each on 8 vCPUs (AMD EPYC, Intel Xeon).", "search over shapes, conformers and spins, with the learned potential OrbMol-v2, 3 runs (6 to 19 atoms): 12 to 131 s each on 4 vCPUs (AMD EPYC).", "ωB97X-D3(BJ) relaxations and vibrations, and single points in four functionals, in PySCF, 2 runs (6 to 14 atoms): 31 to 354 s each on 4 vCPUs (AMD EPYC).", "search for a reaction's path, with the learned potential OrbMol-v2, 2 runs (33 atoms): 1,704 to 3,456 s each on 16 vCPUs (AMD EPYC).", "ωB97X-D3(BJ) saddle search and vibrations, and single points in four functionals, in PySCF (33 atoms): 4,759 s on 16 vCPUs (AMD EPYC).", "ωB97X-D3(BJ) relaxation of a complex, its vibrations, and single points in four functionals, in PySCF (33 atoms): 5,780 s on 16 vCPUs (AMD EPYC)."]}